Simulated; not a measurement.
{"reaction": "MoH2(EtCp)2 + Al(CH3)3 → MoH(EtCp)2(CH3) + AlH(CH3)2", "what": "Exchange of ligands in the gas: H on Mo changes places with CH3 on the Al of Al(CH3)3.", "abbreviations": {"EtCp": "ethylcyclopentadienyl, C7H9"}, "about": "One reaction of two uncharged molecules in the gas. The first is a precursor for atomic layer or chemical vapour deposition, a fragment of one or the product of its earlier exchanges, and the other a co-reactant, etchant, by-product or radical that it may meet. Such reactions run where doses overlap, and are only analogues of those on a surface. The reaction was listed by rule, so the same pair may react faster in another way, and its molecules may never have been made. Each is taken as a monomer, though some, such as BH3 and many of Al's, dimerise. Formulas show which atoms are joined, and no multiple bonds.", "method": {"program": "PySCF 2.15.1, in Gaussian basis sets with density fitting. Elements beyond Kr have scalar-relativistic core potentials, and lighter ones no relativity.", "search": "The learned potential OrbMol-v2 searched each molecule's shapes, conformers and spins. It sought the path from random guesses with the bonds half made, and by drawing the free molecules together, and followed each saddle down on both sides. Isomers of one complex are taken to interconvert freely.", "structures": "The lowest few forms of each molecule and the lowest path's saddles were relaxed in ωB97X-D3(BJ), in def2-TZVP with def2-SVP on C and H. So were that path's intermediates, and the reactants' complex and the deepest one where the potential binds them by over 34 kJ/mol, in one whole spin. That functional also gave the harmonic vibrations (by finite differences), the dipoles, the Mayer bond orders and the Hirshfeld charges, whose free atoms are spherical, spin-restricted Hartree–Fock ones.", "energies": "Single points on those structures in def2-TZVPD, with no counterpoise correction. ωB97M-V is the main method, and each molecule has the spin that is lowest in it. Open shells are unrestricted, and so is a singlet saddle, pair's complex or molecule with a partly filled d shell, where ωB97X-D3(BJ) finds that lower. Those states were tested for stability only in that functional, from which the others start. The d⁰ molecules of Cr, Ru and Os were tested too, unless a doubt says otherwise, but are taken as open shells only where all four functionals prefer that by 8 kJ/mol or more, since exact exchange favours it. Other singlet molecules are restricted and untested. r²SCAN has no exact exchange, and usually puts barriers too low. Spin–orbit coupling is left out, but for the levels of free O, OH and halogen atoms, which are from separate first-order PBE0 runs in our DFT code.", "thermal_terms": "Ideal gases at 1 bar, of rigid rotors with unscaled harmonic vibrations, each in one conformer. The entropy of modes under about 100 cm⁻¹ is damped by Grimme's formula. All the methods share these terms.", "rates": "Transition-state theory from the free reactants over each saddle, with Eckart's tunnelling. That is in series with their meeting, as hard spheres 5 Å across, and with the products' parting, by detailed balance with such a meeting (or for a single product, with its falling apart at kT/h). They're forward rates, in the limit of high pressure, with any complex in a steady state. An error of 10 kJ/mol changes one eightfold at 300 °C. The shared entropies' error can be tenfold too, and isn't in the spread."}, "known_errors": ["Against measurements on small molecules, ωB97M-V missed three of our five marks. Its reaction enthalpies are off by 7 kJ/mol on average (8%) in 27 cases with no transition metal, which passed, and by 20 (24%) in 14 with one, which missed. Its 16 rates of abstraction are off threefold on average, which passed. Its 12 other rates are off twentyfold, and their changes between like cases by 106%, which missed. The worst are its only two of transition metals: Ti(NMe2)4 with NH3 is ten million times too slow, for no known reason, and Fe(CO)4 with H2, which changes spin, 20,000 times too fast. Its 20 activation energies are off by 7 kJ/mol (42%), which missed. In that order CCSD(T), which lacks that Ti case, is off by 6%, 16%, elevenfold, eightfold and 21%. Four more cases have no calculated rate. Nearly all the rates are of silanes and germanes, and none is of Mo, W, Ru, Rh or Ir, nor of an exchange between centres, a silylation, an addition to an oxo or a transfer of O.", "In 47 random cases with a rate, most of them small, a separate search from other random starts gave one over ten times higher in 1 (2%), by 300,000 times, and over ten times lower in 2.", "DFT refines only the potential's lowest saddle for a stage, unless that fails. "], "molecules": {"MoH2(EtCp)2": {"spin": "singlet", "reacting_bonds": ["Mo–H 1.67 Å, order 0.84"], "charges_e": ["Mo +0.35"], "dipole_D": 0.99, "symmetry_number": 1}, "Al(CH3)3": {"spin": "singlet", "reacting_bonds": ["Al–C 1.96 Å, order 1.05"], "dipole_D": 0.01, "symmetry_number": 6}, "MoH(EtCp)2(CH3)": {"spin": "singlet", "reacting_bonds": ["Mo–C 2.23 Å, order 0.97"], "charges_e": ["Mo +0.41"], "dipole_D": 1.87, "symmetry_number": 1}, "AlH(CH3)2": {"spin": "singlet", "reacting_bonds": ["Al–H 1.59 Å, order 0.94"], "charges_e": ["Al +0.55"], "dipole_D": 0.75, "symmetry_number": 2}}, "reaction_enthalpy_at_298_K_kJ_mol": {"ωB97M-V": 82.4, "PW6B95-D3(BJ)": 78.3, "PBE0-D3(BJ)": 85.4, "r²SCAN-D4": 84.8, "range": "7.1 kJ/mol, 9% of their mean size", "signs": "agree"}, "of_which_zero_point_kJ_mol": 2.4, "reaction_entropy_at_298_K_J_mol_K": -10.6, "ωB97M-V_reaction_free_energy_at_1_bar_kJ_mol": {"100 °C": 86.0, "200 °C": 86.6, "300 °C": 87.1, "400 °C": 87.6}, "paths": [{"whole_spin": "singlet", "tries": 248, "path": "The lowest found. A lower one may exist.", "stages": [{"saddle_between": "the reactants' complex and the products' complex, by descents in DFT", "imaginary_mode_cm-1": "483i", "enthalpy_over_the_free_reactants_at_298_K_kJ_mol": {"ωB97M-V": 141.2, "PW6B95-D3(BJ)": 125.3, "PBE0-D3(BJ)": 137.3, "r²SCAN-D4": 135.5, "range": "15.9 kJ/mol, 12% of their mean size", "signs": "agree"}, "of_which_zero_point_kJ_mol": 4.4, "entropy_at_298_K_J_mol_K": -197.8, "parting": ["Mo–H 2.59 Å, order 0.22", "Al–C 2.06 Å, order 0.80"], "forming": ["Mo–C 2.95 Å, order 0.24", "Al–H 1.62 Å, order 0.67"], "other_bonds_between_the_two": ["Mo–Al 3.28 Å, order 0.15"], "charge_on_the_first_reactants_atoms_e": 0.45, "structure_Å": "Mo 0.00 0.00 0.00; C 3.10 -1.01 2.35; H 2.55 -1.81 1.83; H 3.89 -0.64 1.67; H 3.59 -1.45 3.23; C 2.15 0.11 2.77; H 2.72 0.88 3.32; H 1.40 -0.27 3.47; C 1.45 0.82 1.64; C 0.22 1.52 1.74; H -0.46 1.47 2.59; C -0.05 2.22 0.53; H -0.93 2.82 0.32; C 1.03 1.93 -0.36; H 1.17 2.34 -1.35; C 1.94 1.04 0.31; H 2.89 0.68 -0.07; C 0.42 -4.09 0.24; H 0.96 -5.05 0.31; H -0.65 -4.31 0.11; H 0.55 -3.55 1.19; C 0.97 -3.27 -0.93; H 0.93 -3.88 -1.85; H 2.03 -3.04 -0.76; C 0.25 -1.99 -1.25; C 0.85 -0.87 -1.90; H 1.90 -0.81 -2.18; C -0.18 0.07 -2.23; H -0.04 0.99 -2.79; C -1.41 -0.41 -1.72; H -2.39 0.06 -1.78; C -1.12 -1.67 -1.09; H -1.86 -2.27 -0.55; H -2.40 0.87 0.47; H 0.80 -1.19 0.79; Al -2.82 -0.14 1.67; C -3.23 0.93 3.30; H -4.08 1.61 3.13; H -3.52 0.26 4.14; H -2.40 1.55 3.68; C -4.26 -1.35 1.04; H -4.04 -1.89 0.10; H -5.20 -0.79 0.86; H -4.50 -2.12 1.79; C -1.30 -1.41 2.25; H -0.40 -1.10 2.79; H -2.00 -1.72 3.05; H -1.09 -2.32 1.69"}], "lowest_complexes_found": [{"what": "the reactants' complex", "enthalpy_over_the_free_reactants_at_298_K_kJ_mol": {"ωB97M-V": -70.1, "PW6B95-D3(BJ)": -75.3, "PBE0-D3(BJ)": -71.2, "r²SCAN-D4": -66.7, "range": "8.6 kJ/mol, 12% of their mean size", "signs": "agree"}, "entropy_at_298_K_J_mol_K": -193.9, "parting": ["Mo–H 1.70 Å, order 0.65", "Al–C 1.98 Å, order 1.06"], "forming": ["Mo–C 3.95 Å, order 0.00", "Al–H 1.84 Å, order 0.23"], "other_bonds_between_the_two": ["Mo–Al 3.18 Å, order 0.22"], "charge_on_the_first_reactants_atoms_e": 0.35}]}], "rates": {"°C": [100, 200, 300, 400], "log10_rate_constant_cm3_per_molecule_and_s": {"ωB97M-V": [-36.5, -32.1, -29.2, -27.2], "PW6B95-D3(BJ)": [-34.2, -30.4, -27.8, -25.9], "PBE0-D3(BJ)": [-35.9, -31.7, -28.9, -26.9], "r²SCAN-D4": [-35.7, -31.5, -28.7, -26.7], "range": [2.3, 1.7, 1.4, 1.3]}, "ωB97M-V_log10_chance_per_collision": [-26.9, -22.6, -19.8, -17.8], "ωB97M-V_limited_at_300_°C_by": "a saddle", "ωB97M-V_tunnelling_factor_at_the_highest_saddle": [1.2, 1.1, 1.1, 1.0]}, "run_times": ["search over shapes, conformers and spins, with the learned potential OrbMol-v2, 2 runs (35 to 38 atoms): 283 to 427 s each on 16 vCPUs (Intel Xeon).", "ωB97X-D3(BJ) relaxations and vibrations, and single points in four functionals, in PySCF, 2 runs (35 to 38 atoms): 4,807 to 14,246 s each on 16 vCPUs (AMD EPYC).", "search over shapes, conformers and spins, with the learned potential OrbMol-v2, 2 runs (10 to 13 atoms): 15 to 26 s each on 4 vCPUs (AMD EPYC).", "ωB97X-D3(BJ) relaxations and vibrations, and single points in four functionals, in PySCF, 2 runs (10 to 13 atoms): 106 to 320 s each on 4 vCPUs (AMD EPYC).", "search for a reaction's path, with the learned potential OrbMol-v2 (48 atoms): 7,898 s on 16 vCPUs (AMD EPYC).", "ωB97X-D3(BJ) saddle search and vibrations, and single points in four functionals, in PySCF (48 atoms): 26,425 s on 32 vCPUs (AMD EPYC).", "ωB97X-D3(BJ) relaxation of a complex, its vibrations, and single points in four functionals, in PySCF (48 atoms): 24,325 s on 32 vCPUs (AMD EPYC).", "search for a reaction's path, with the learned potential OrbMol-v2 (48 atoms): 4,413 s on 32 vCPUs (AMD EPYC)."]}